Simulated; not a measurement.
{"material": "Cmcm BaPd(010) on R-3m RbLaSe₂(10-14)", "family": "metals on semiconductors and insulators", "design": {"substrate": "RbLaSe2", "film": "BaPd", "fit": 1}, "method": "One abrupt interface between two stoichiometric slabs in vacuum, at 0 K, with the film strained to the substrate. Indices are on the axes of each space group's standard setting. Each crystal was relaxed beforehand in r²SCAN+rVV10 in VASP. The learned potential PET-MAD ranked its faces and endings, and with D3 chose the arrangement, and but for magnetic metals and some other magnets set the film's thinning and inner displacements and each slab's far face, which DFT holds as they are. r²SCAN+rVV10 in our DFT code (PAW, 480 eV, dipole correction) relaxed up to 6 Å on each side of the interface, and the same atoms of each slab alone, for up to three pairs of endings. The values are those of the pair with the highest work of separation less the cost of its two cuts, which is the potential's less what the bare slabs gain in DFT. Band edges are those of the unstrained bulk crystals in HSE06, plus any spin–orbit shift from r²SCAN in VASP, lined up by the atoms' potentials in each slab's middle, and followed to the interface along any field there.", "check_against_measurements": {"summary": "The barriers were compared with published measurements on 249 pairs, whatever face was measured and with a pair's two barriers related by its measured gap, and were 0.45 eV off for electrons and 0.53 for holes (root mean square), with the largest misses on wide gaps. Their differences between two substrates under one metal beat predicting none, though for electrons only narrowly without the gaps of over 5 eV, but those between two metals on one substrate didn't: they were 0.44 eV off against 0.38, though 70% of those measured at 0.2 eV or more had the right sign. The works were compared with those of 62 pairs, mostly from liquid drops on ceramics or glass and then raised by 28% (the median by which the solid metals' calculated surface energies exceed their liquids' measured surface tensions), and were 0.76 J/m² too high on average, most of all on nitrides, SiC and diamond, and their differences were worse than predicting none (1.04 against 0.54 J/m²). The dipole is unchecked. Where two metals' barriers were calculated to differ by 0.65 eV or more, the measured difference was typically a third of that, so a ranking of metals is the calculation's, and may not hold in real contacts. The 25 electron barriers that were calculated at 0.6 eV or less, with 1.5 eV or more for holes, were 0.5 eV too low on average. About a fifth of the library was added after this comparison: most of its magnets, ordered alloys and semimetals, every crystal of over 24 atoms, and those with Pr, Nd or a noble gas. Eleven electron barriers with those metals, seven of them Cr's, were then 0.77 eV off, or 0.43 without Cr on BN, which was 2.2 eV too low. Three more were stopped unfinished.", "properties": {"electron barrier": {"bar": "missed, with an error in a change of substrate of 0.63 eV, against a bar of 0.40 and 1.31 for predicting no change", "least_change_taken_as_resolved": "0.65 eV"}, "hole barrier": {"bar": "missed, with an error in a change of substrate of 0.80 eV, against a bar of 0.40 and 1.71 for predicting no change", "least_change_taken_as_resolved": "0.8 eV"}}, "failed": {"a barrier's change between two metals on one substrate": "an error of 0.44 eV, against a bar of 0.40 and 0.38 for predicting no change", "work of separation": "an error in a change of 1.04 J/m², against a bar of 0.45 and 0.54 for predicting no change"}}, "known_limit": "Against measurements of liquid metals on crystals with a gap, this method's works of separation did worse than predicting no change. They are those of ideal, clean faces, and can be many times the measured ones, above all on diamond, SiC and nitrides. Our DFT code often warns that a k-mesh, which is shifted off Γ, lacks the crystal's symmetry. For 107 bulk crystals with that warning, the HSE06 gaps were within 0.1 eV of VASP's. Its effect on the slabs is untested.", "warnings": ["Nothing tests how far the two crystals would react in time, or whether this interface could be grown. Other faces, endings or oxygen contents can give very different values."], "substrate": {"formula": "RbLaSe2", "space_group": "R-3m", "lattice_lengths_A": [4.443, 4.443, 23.658], "face": "(10-14)", "cells_in_the_ending": 1, "outer_planes_before_relaxing": "RbLaSe, Se at 0.4 Å", "on_the_relaxed_bare_face": "each element's outermost atom lies at a depth of 0.0 Å for Se, 0.0 Å for Rb and 0.3 Å for La", "hse06_gap_eV": 2.87, "r2scan_rvv10_gap_without_spin_orbit_coupling_eV": 2.58, "spin_orbit_coupling_included": true, "bare_ionisation_energy_eV": 5.04, "bare_electron_affinity_eV": 2.17}, "film": {"formula": "BaPd", "space_group": "Cmcm", "lattice_lengths_A": [4.395, 11.812, 4.611], "face": "(010)", "cells_in_the_ending": 1, "outer_planes_before_relaxing": "Ba, Pd at 0.8 Å, Pd at 2.5 Å", "on_the_relaxed_bare_face": "each element's outermost atom lies at a depth of 0.0 Å for Ba and 1.0 Å for Pd", "note": "The lattice lengths are the unstrained crystal's, and the bare levels the strained film's.", "bare_work_function_eV": 2.19}, "fit": "2 cells of BaPd(010) on 1 of RbLaSe₂(10-14), with [100] along [1-210], in 41.8 Å² and 40 atoms; the film is strained by +2.0% and +1.1% in the plane and −2.0% along its normal", "values": {"electron_barrier_eV": 0.34, "hole_barrier_eV": 2.53, "work_of_separation_J_per_m2": 0.72, "shortest_distance_across_A": 3.14, "interface_dipole_eV": -0.32}, "standard_errors": {}, "definitions": {"electron_barrier_eV": "The substrate's conduction edge less the Fermi level.", "hole_barrier_eV": "The Fermi level less the substrate's valence edge.", "work_of_separation_J_per_m2": "The energy to part the interface into two relaxed slabs, with the film still strained.", "shortest_distance_across_A": "The shortest distance between an atom of the substrate and one of the film.", "interface_dipole_eV": "How far joining raises the film's levels against the substrate's, from where a common vacuum level puts them."}, "search": ["the learned potential PET-MAD, with D3's dispersion, relaxed 32 placings, and has a work of separation of 0.80 J/m² for this one", "RbLaSe₂ ends, before relaxing and in one cell of its face, in RbLaSe, Se at 0.4 Å", "BaPd ends, before relaxing and in one cell of its face, in Ba, Pd at 0.8 Å, Pd at 2.5 Å"], "other_endings": [], "bonding": "shortest distance across 3.14 Å (Ba–Se, the film's atom first); contacts within 1.17 times their covalent radii and 0.7 Å of both atoms' shortest: Ba–Se 4.8 per nm² at 3.14–3.22 Å, Pd–La 2.4 per nm² at 3.49 Å, Pd–Rb 2.4 per nm² at 4.15 Å", "structure": {"cell_A": [[4.443, 0.0, 0.0], [0.0, 9.408, 0.0], [0.0, 0.0, 43.2]], "symbols": "Se Rb La Se Se Rb La Se Se Rb La Se Se Rb La Se Se Rb La Se Se Rb La Se Ba Pd Pd Ba Ba Pd Pd Ba Ba Pd Pd Ba Ba Pd Pd Ba", "substrate_atoms": 24, "positions_from_the_learned_potential_A": [[0.0, 1.65, 7.48], [2.22, 8.34, 7.56], [2.22, 3.54, 7.86], [4.44, 5.63, 7.87], [2.22, 3.69, 10.76], [4.44, 1.02, 10.86], [4.44, 5.77, 10.85], [2.21, 7.8, 11.05], [4.44, 5.76, 13.89], [2.22, 3.11, 14.09], [2.22, 7.82, 14.09], [4.44, 0.46, 14.28], [2.22, 7.86, 17.12], [4.44, 5.21, 17.31], [4.44, 0.51, 17.31], [2.22, 2.56, 17.51], [4.44, 0.53, 20.36], [2.22, 7.26, 20.44], [2.22, 2.57, 20.51], [4.44, 4.6, 20.79], [2.22, 2.61, 23.6], [4.44, 9.37, 23.69], [4.44, 4.71, 23.8], [2.21, 6.72, 23.75], [4.43, 4.63, 35.72], [2.2, 2.28, 34.72], [2.21, 4.63, 33.3], [4.43, 2.28, 32.46], [2.21, 4.62, 29.92], [4.42, 2.4, 29.15], [4.43, 4.62, 27.36], [2.21, 2.27, 26.77], [4.43, 9.34, 35.72], [2.2, 6.99, 34.72], [2.21, 9.34, 33.3], [4.43, 6.98, 32.46], [2.21, 9.34, 30.02], [4.42, 6.87, 29.18], [4.42, 9.34, 27.9], [2.21, 7.0, 26.84]], "relaxed_positions_A": [[0.0, 1.65, 7.48], [2.22, 8.34, 7.56], [2.22, 3.54, 7.86], [4.44, 5.63, 7.87], [2.22, 3.69, 10.76], [4.44, 1.02, 10.86], [4.44, 5.77, 10.85], [2.21, 7.8, 11.05], [4.44, 5.76, 13.89], [2.22, 3.11, 14.09], [2.22, 7.82, 14.09], [4.44, 0.46, 14.28], [2.22, 7.86, 17.12], [4.44, 5.21, 17.31], [4.44, 0.51, 17.31], [2.22, 2.56, 17.51], [4.44, 0.53, 20.34], [2.22, 7.26, 20.46], [2.22, 2.58, 20.54], [4.44, 4.6, 20.79], [2.22, 2.61, 23.59], [4.44, 9.36, 23.72], [4.44, 4.72, 23.84], [2.22, 6.71, 23.74], [4.43, 4.64, 35.78], [2.21, 2.29, 34.77], [2.21, 4.64, 33.36], [4.43, 2.29, 32.52], [2.21, 4.63, 29.95], [4.43, 2.39, 29.17], [4.43, 4.63, 27.33], [2.21, 2.27, 26.79], [4.43, 9.35, 35.78], [2.21, 7.0, 34.77], [2.21, 9.35, 33.36], [4.43, 6.99, 32.52], [2.21, 9.35, 30.05], [4.43, 6.9, 29.2], [4.43, 9.35, 27.87], [2.21, 7.02, 26.86]], "largest_force_eV_per_A": 0.061}, "run_times": ["structure search with the learned potential PET-MAD and D3 (40 atoms): 66 s on 16 vCPUs (AMD EPYC).", "r²SCAN+rVV10 potentials and edges of a bulk crystal in our DFT code (4 atoms): 5 s on 16 vCPUs (AMD EPYC).", "HSE06 band edges of a bulk crystal in our DFT code (4 atoms): 10 s on 16 vCPUs (AMD EPYC).", "r²SCAN+rVV10 relaxation of a slab in our DFT code, 2 runs (24 to 40 atoms): 46 to 96 s each on 16 vCPUs (Intel Xeon).", "r²SCAN+rVV10 single point of a slab in our DFT code, 2 runs (24 to 40 atoms): 44 to 132 s each on 16 vCPUs (Intel Xeon).", "r²SCAN+rVV10 relaxation of a slab in our DFT code (16 atoms): 44 s on 16 vCPUs (Intel Xeon).", "r²SCAN+rVV10 single point of a slab in our DFT code (16 atoms): 52 s on 16 vCPUs (Intel Xeon)."]}